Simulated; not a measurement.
{"property": "nucleation of a metal on a surface: a small cluster, flat against heaped", "metal": "Mn", "atoms": 2, "substrate": "bare β-Mo₂N(001)", "series": ["Mn clusters on bare β-Mo₂N(001), by the number of atoms", "Clusters of 2 atoms on bare β-Mo₂N(001), by the metal", "Clusters of 2 Mn atoms, by the substrate"], "slab": "The slab was cut from the bulk crystal, with 4 atomic layers. The lowest 2 are held at the bulk's places. Its cell has 96 atoms. In r²SCAN+rVV10 this slab is slightly lower with weak magnetic moments, which may be an artefact of the functional.", "method": "Plane-wave PAW DFT, with a dipole correction, a 3×3 k-mesh and 0.15 eV of Gaussian smearing, from which the energies are extrapolated to none. PBEsol (cutoff 510 eV) chose the structures. r²SCAN+rVV10 (510 eV) and RPBE (510 eV) relaxed those again wherever they give a value, with no wider search. All are on r²SCAN+rVV10's lattice. In the DFT code each final energy had a search for lower electronic states with collinear spins, which doesn't try every magnetic order. There is no spin–orbit, zero-point or thermal term, and no vibrations were calculated. The free atom is in each method's lowest state, which needn't be the real atom's.", "search": "The learned potentials PET-MAD-S v1.6.0 and PET-OMat-S v1.0.0 (with D3) and a third one relaxed 350 random, grown and altered starts, and any that split or came within 4.3 Å of its periodic image was dropped. PBEsol at 450 eV on a 2×2 k-mesh shifted off Γ began to relax 11 of their low structures, and went on with 7, of which 2 had the full settings. A potential also chose some of the relaxations' steps, but every structure here ends on DFT's own forces (at most 0.06 eV/Å, or 0.08 in the other relaxed methods).", "definitions": "A cluster is heaped if an atom sits on top of others, or stands over 1.2 Å above one and clearly further from the slab, so an upright one counts. Any other is called flat, and can be tilted, puckered or even three-dimensional. Either may be a saddle. One under which a bond of the slab has parted counts apart, as reacted. Reactions, alloying and defects weren't searched for. But for their difference, the energies are of the lower of flat and heaped, and a positive binding is a gain.", "known_errors": "This method missed our own marks against measurements. In r²SCAN+rVV10, dimers' binding on metals had a median error of 47% (0.09 eV; always guessing the measured median gives 34%), too strong in 6 of 14, with the right sign in 10 of 11 changes over 0.1 eV. Lone atoms' binding, nearly all on metals, had a median error of 26% (0.53 eV; always guessing the measured median gives 15%), too strong in 21 of 26, with the right sign in 48 of 62 changes over 0.1 eV. Whether the flat cluster of six is the lower gave the observed wetting in 50 of 59 pairs, and wrongly said 'wets' in 9 and 'does not wet' in 0, while guessing that metals alone are wetted gets 50. No nitride, silica or passivated face was among these. A search of twice the effort from another seed, on 25 random pairs of this sort, ended over 0.1 eV lower for 8 of 129 structures and as much higher for 1 (by at most 1.2 eV, or 11% of that one's binding against free atoms). It found 6 forms that the first hadn't, and missed 3. With a denser mesh (and a metal one layer thicker) or a wider sheet, the binding per atom of 12 clusters of four against free atoms moved by at most 0.09 eV (2%). Heaped less flat moved by at most 0.11 eV (10% of its mean size), but for one case whose new search missed the lowest heap, by 2.0 eV.", "doubts": ["Some of these results are doubtful; see the notes after them."], "energies_eV": {"binding per atom, against lone adatoms": {"PBEsol": 0.04, "r²SCAN+rVV10": 0.16, "RPBE": 0.09}, "binding of the last atom, against a lone adatom": {"PBEsol": 0.08, "r²SCAN+rVV10": 0.32, "RPBE": 0.18}, "binding per atom, against free atoms": {"PBEsol": 3.4, "r²SCAN+rVV10": 3.01, "RPBE": 2.36}}, "agreement_on_the_sign": {"binding per atom, against lone adatoms": "too close to tell, as a value is within 0.04 eV of zero"}, "forms_not_found": {"heaped": "Of the heaped structures that PBEsol followed, 3 became flat."}, "structures_in_PBEsol": {"surface_cell_ang": [[12.01, 0.0], [0.0, 12.01]], "flat": {"shape": "a line", "raised_atoms": 0, "distances_between_neighbours_ang": [2.67], "each_atom's_nearest_in_the_slab_ang": ["Mo 2.59, Mo 2.60, Mo 2.63, Mo 2.68", "N 1.92"], "heights_over_the_clean_slab's_highest_atom_but_H_ang": [1.25, 1.64], "largest_move_of_a_slab_atom_but_H_ang": 0.26, "bader_charge_e": 0.41, "atoms'_Hirshfeld_moments_muB": [3.7, 4.1], "moment_of_the_cell_muB": 7.7, "work_function_eV": 3.98, "binding_within_the_cluster_lifted_off_and_frozen_eV": 1.02, "binding_of_that_frozen_cluster_to_the_slab_eV": 5.77, "distance_to_its_periodic_image_ang": 9.4, "atoms_from_its_middle_ang": ["Mn 0.03 1.32 -0.19", "Mn -0.03 -1.32 0.19"], "nearest_slab_atoms_ang": ["N 0.08 -1.68 -1.69", "Mo 1.65 -0.06 -1.67", "Mo -1.46 -0.12 -1.76", "Mo -1.44 2.88 -1.70", "Mo 1.54 2.89 -1.75", "Mo -1.51 -3.18 -1.70", "Mo 1.56 -3.14 -1.81", "Mo 0.08 1.40 -3.48", "N -3.01 1.41 -1.48", "N 3.14 1.41 -1.44", "N 0.05 4.44 -1.48"]}}, "lone_adatom": {"binding_against_the_free_atom_eV": {"PBEsol": 3.36, "r²SCAN+rVV10": 2.85, "RPBE": 2.27}, "in_PBEsol": {"each_atom's_nearest_in_the_slab_ang": ["Mo 2.57, Mo 2.57, Mo 2.58, Mo 2.58"], "heights_over_the_clean_slab's_highest_atom_but_H_ang": [1.15], "largest_move_of_a_slab_atom_but_H_ang": 0.07, "bader_charge_e": 0.07, "atoms'_Hirshfeld_moments_muB": [3.6], "moment_of_the_cell_muB": 3.2, "work_function_eV": 3.97}}, "free_atom's_unpaired_electrons": {"PBEsol": 5.0, "r²SCAN+rVV10": 5.0, "RPBE": 5.0}, "clean_slab_in_PBEsol": {"work_function_eV": 3.91}, "notes_on_the_results": {"doubts": ["The clean slab is magnetic in r²SCAN+rVV10, which may be an artefact, and the energies there include whatever of that magnetism the metal quenches."]}, "run_times": ["relaxations with a learned potential, and not DFT, 4 runs (97 to 98 atoms): 1 to 13 s each on one shared H100.", "search for a cluster's structures on the learned potential PET-MAD-S v1.6.0, 2 runs (97 to 98 atoms): 284 to 763 s each on 8 vCPUs (AMD EPYC).", "search for a cluster's structures on the learned potential PET-OMat-S v1.0.0, 2 runs (97 to 98 atoms): 230 to 570 s each on 8 vCPUs (AMD EPYC).", "PBEsol points of a first look at a cluster, in the DFT code, 3 runs (97 to 98 atoms): 164 to 373 s each on 16 vCPUs (AMD EPYC 9755, Intel Xeon, Intel Xeon 6975P-C).", "PBEsol points of a first look at a cluster (first steps chosen on PET-MAD-S v1.6.0, corrected to them), in the DFT code, 6 runs (97 to 98 atoms): 206 to 380 s each on 16 vCPUs (AMD EPYC, Intel Xeon).", "PBEsol points of a first look at a cluster (first steps chosen on PET-OMat-S v1.0.0, corrected to them), in the DFT code, 8 runs (97 to 98 atoms): 121 to 904 s each on 16 vCPUs (AMD EPYC, AMD EPYC 9755, Intel Xeon, Intel Xeon 6975P-C).", "PBEsol points that relax a cluster (first steps chosen on PET-OMat-S v1.0.0, corrected to them), in the DFT code, 6 runs (97 to 98 atoms): 412 to 2,126 s each on 16 vCPUs (AMD EPYC, Intel Xeon).", "PBEsol points that relax a cluster, in the DFT code, 2 runs (97 to 98 atoms): 93 to 403 s each on 16 vCPUs (AMD EPYC).", "PBEsol points that relax a cluster (first steps chosen on PET-MAD-S v1.6.0, corrected to them), in the DFT code, 3 runs (97 to 98 atoms): 329 to 610 s each on 16 vCPUs (AMD EPYC).", "PBEsol points that relax a cluster, with the search for lower states, in the DFT code, 2 runs (97 to 98 atoms): 339 to 510 s each on 32 vCPUs (AMD EPYC).", "PBEsol points that relax a cluster, with the search for lower states (first steps chosen on PET-OMat-S v1.0.0, corrected to them), in the DFT code, 2 runs (97 to 98 atoms): 368 to 468 s each on 32 vCPUs (AMD EPYC).", "r²SCAN+rVV10 points that relax a cluster, with the search for lower states, in the DFT code (98 atoms): 1,249 s on 32 vCPUs (AMD EPYC).", "RPBE points that relax a cluster, with the search for lower states, in the DFT code (98 atoms): 2,112 s on 32 vCPUs (Intel Xeon).", "PBEsol single points of a cluster lifted off its slab, with the search for lower states, in the DFT code (2 atoms): 20 s on 8 vCPUs (AMD EPYC).", "r²SCAN+rVV10 relaxation of a clean slab (96 atoms): 4,029 s on 16 vCPUs (AMD EPYC).", "PBEsol relaxation of a clean slab, 2 runs (96 atoms): 168 to 531 s each on 16 vCPUs (AMD EPYC).", "test of whether clusters break a slab's bonds, on the learned potential PET-MAD-S v1.6.0 (100 atoms): 207 s on 4 vCPUs (Intel Xeon).", "test of whether clusters break a slab's bonds, on the learned potential PET-OMat-S v1.0.0 (100 atoms): 103 s on 4 vCPUs (AMD EPYC).", "drawing of a cluster's random starts, 14 runs (97 to 102 atoms): 3 to 4 s each on 4 vCPUs (AMD EPYC, Intel Xeon).", "r²SCAN+rVV10 points that relax a cluster, with the search for lower states (first steps chosen on PET-OMat-S v1.0.0, corrected to them), in the DFT code (97 atoms): 1,833 s on 32 vCPUs (Intel Xeon).", "RPBE relaxation of a clean slab, 2 runs (96 atoms): 236 to 641 s each on 16 vCPUs (AMD EPYC).", "RPBE points that relax a cluster, with the search for lower states (first steps chosen on PET-OMat-S v1.0.0, corrected to them), in the DFT code (97 atoms): 457 s on 32 vCPUs (AMD EPYC).", "PBEsol single point of a clean slab, with the search for lower states, in the DFT code (96 atoms): 425 s on 16 vCPUs (AMD EPYC).", "PBEsol states of a free atom in the DFT code (1 atoms): 24 s on 8 vCPUs (Intel Xeon).", "r²SCAN+rVV10 single point of a clean slab, with the search for lower states, in the DFT code (96 atoms): 1,066 s on 16 vCPUs (AMD EPYC).", "r²SCAN+rVV10 states of a free atom in the DFT code (1 atoms): 39 s on 8 vCPUs (AMD EPYC).", "RPBE single point of a clean slab, with the search for lower states, in the DFT code (96 atoms): 553 s on 16 vCPUs (AMD EPYC).", "RPBE states of a free atom in the DFT code (1 atoms): 37 s on 8 vCPUs (Intel Xeon)."]}